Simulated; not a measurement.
{"material": "P-3m1 Er₂O₂Se(0001) on R-3 MgPdF₆(0001)", "family": "junctions of semiconductors and insulators", "design": {"substrate": "MgPdF6", "film": "Er2O2Se", "fit": 1}, "method": "One abrupt interface between two stoichiometric slabs in vacuum, at 0 K, with the film strained to the substrate. Indices are on the axes of each space group's standard setting. Each crystal was relaxed beforehand in r²SCAN+rVV10 in VASP. The learned potential PET-MAD ranked its faces and endings, and with D3 chose the arrangement, and but for magnetic metals and some other magnets set the film's thinning and inner displacements and each slab's far face, which DFT holds as they are. r²SCAN+rVV10 in our DFT code (PAW, 480 eV, dipole correction) relaxed up to 6 Å on each side of the interface, and the same atoms of each slab alone, for up to three pairs of endings. The values are those of the pair with the highest work of separation less the cost of its two cuts, which is the potential's less what the bare slabs gain in DFT. Band edges are those of the unstrained bulk crystals in HSE06, plus any spin–orbit shift from r²SCAN in VASP, lined up by the atoms' potentials in each slab's middle, and followed to the interface along any field there.", "check_against_measurements": {"summary": "The valence offsets were compared with published measurements on 103 pairs, whatever face was measured, and the conduction offsets on 40, many of them derived from measured gaps. They were 0.91 and 0.93 eV off (root mean square). Half of the valence offsets were within 0.38 eV, but 19 missed by over 1 eV, and the worst by 3.9 eV. Sorted afterwards, those with a face that is said to be made neutral by a partly filled plane, or with a warning of a field, did no better than predicting no change, and those with a gap of over 6 eV were about 1.2 eV off. The work and the dipole are unchecked. About a fifth of the library was added after this comparison: most of its magnets, ordered alloys and semimetals, every crystal of over 24 atoms, and those with Pr, Nd or a noble gas.", "properties": {"valence offset": {"bar": "missed, with a mean error in a change of 0.92 eV, against a bar of 0.35 and 1.76 for predicting no change", "least_change_taken_as_resolved": "0.95 eV"}, "conduction offset": {"bar": "missed, with a mean error in a change of 0.70 eV, against a bar of 0.35 and 1.42 for predicting no change", "least_change_taken_as_resolved": "0.95 eV"}}}, "known_limit": "Where our DFT code holds a lanthanide's 4f shell in the core, it uses pslibrary's PAW files with an added f projector. That projector was set by agreement with VASP, so a repeat in VASP isn't wholly independent. Our DFT code often warns that a k-mesh, which is shifted off Γ, lacks the crystal's symmetry. For 107 bulk crystals with that warning, the HSE06 gaps were within 0.1 eV of VASP's. Its effect on the slabs is untested.", "warnings": ["The 4f electrons of Er are held in the core, as for a trivalent atom, by pslibrary's PAW files with an added f projector that was set by agreement with VASP.", "Nothing tests how far the two crystals would react in time, or whether this interface could be grown. Other faces, endings or oxygen contents can give very different values."], "caution": "Some of these results are doubtful; see the notes after them.", "substrate": {"formula": "MgPdF6", "space_group": "R-3", "lattice_lengths_A": [4.859, 4.859, 13.521], "face": "(0001)", "cells_in_the_ending": 2, "outer_planes_before_relaxing": "Mg, F₆ at 1.1 Å, Pd₂ at 2.3 Å", "on_the_relaxed_bare_face": "each element's outermost atom lies at a depth of 0.0 Å for F, 1.0 Å for Mg and 1.2 Å for Pd", "hse06_gap_eV": 4.24, "r2scan_rvv10_gap_without_spin_orbit_coupling_eV": 2.47, "spin_orbit_coupling_included": true, "bare_ionisation_energy_eV": 11.91, "bare_electron_affinity_eV": 7.67}, "film": {"formula": "Er2O2Se", "space_group": "P-3m1", "lattice_lengths_A": [3.767, 3.767, 6.712], "face": "(0001)", "cells_in_the_ending": 1, "outer_planes_before_relaxing": "O, Er at 0.6 Å, Se at 2.5 Å", "on_the_relaxed_bare_face": "each element's outermost atom lies at a depth of 0.0 Å for O, 0.6 Å for Er and 2.6 Å for Se", "note": "The lattice lengths are the unstrained crystal's, and the bare levels the strained film's.", "hse06_gap_eV": 2.97, "r2scan_rvv10_gap_without_spin_orbit_coupling_eV": 2.5, "spin_orbit_coupling_included": true, "bare_ionisation_energy_eV": 4.9, "bare_electron_affinity_eV": 1.93}, "fit": "7 cells of Er₂O₂Se(0001) on 4 of MgPdF₆(0001), with [1-540] along [1-210], in 81.8 Å² and 233 atoms; the film is strained by −2.5% and −2.5% in the plane and +2.0% along its normal", "values": {"valence_offset_eV": 1.85, "conduction_offset_eV": 0.59, "work_of_separation_J_per_m2": 2.17, "shortest_distance_across_A": 2.12, "interface_dipole_eV": -5.16, "alignment": "staggered (type II), with the lower conduction edge in MgPdF₆ and the higher valence edge in Er₂O₂Se"}, "standard_errors": {}, "definitions": {"valence_offset_eV": "The film's valence edge less the substrate's.", "conduction_offset_eV": "The film's conduction edge less the substrate's.", "work_of_separation_J_per_m2": "The energy to part the interface into two relaxed slabs, with the film still strained.", "shortest_distance_across_A": "The shortest distance between an atom of the substrate and one of the film.", "interface_dipole_eV": "How far joining raises the film's levels against the substrate's, from where a common vacuum level puts them."}, "search": ["the learned potential PET-MAD, with D3's dispersion, relaxed 32 placings, and has a work of separation of 2.04 J/m² for this one", "MgPdF₆(0001) is made neutral by a partly filled outer plane, and ends, before relaxing and in 2 cells of its face, in Mg, F₆ at 1.1 Å, Pd₂ at 2.3 Å", "Er₂O₂Se ends, before relaxing and in one cell of its face, in O, Er at 0.6 Å, Se at 2.5 Å", "the potential has no spin, and was given Y in place of Er"], "other_endings": [], "bonding": "shortest distance across 2.12 Å (Er–F, the film's atom first); contacts within 1.17 times their covalent radii and 0.7 Å of both atoms' shortest: Er–F 19.6 per nm² at 2.12–2.41 Å", "structure": {"cell_A": [[-9.718, 0.0, 0.0], [4.859, -8.416, 0.0], [0.0, 0.0, 51.2]], "symbols": "Mg F F F F F F Pd Pd F F F F F F Mg Mg F F F F F F Pd Pd F F F F F F Mg Mg F F F F F F Pd Pd F F F F F F Mg Mg F F F F F F Pd Pd F F F F F F Mg Mg F F F F F F Pd Pd F F F F F F Mg Mg F F F F F F Pd Pd F F F F F F Mg Mg F F F F F F Pd Pd F F F F F F Mg Mg F F F F F F Pd Pd F F F F F F Mg O Er Se Er O O Er Se Er O O Er Se Er O O Er Se Er O O Er Se Er O O Er Se Er O O Er Se Er O O Er Se Er O O Er Se Er O O Er Se Er O O Er Se Er O O Er Se Er O O Er Se Er O O Er Se Er O O Er Se Er O O Er Se Er O O Er Se Er O O Er Se Er O O Er Se Er O O Er Se Er O O Er Se Er O", "substrate_atoms": 128, "positions_from_the_learned_potential_A": [[-2.39, -6.98, 7.74], [-1.55, -2.66, 6.81], [-1.44, -5.64, 6.78], [0.85, -4.22, 6.86], [-4.11, -6.98, 6.82], [3.22, -5.7, 6.83], [-4.26, -4.33, 6.75], [0.13, -5.56, 7.89], [-4.99, -5.69, 7.88], [-0.82, -4.3, 9.07], [-0.8, -1.36, 9.08], [-3.24, -2.84, 8.95], [-5.69, -4.19, 8.96], [-3.27, -5.65, 8.95], [-5.66, -7.0, 9.1], [-2.39, -4.2, 10.21], [-0.03, -0.01, 10.25], [0.82, -4.13, 11.34], [-1.56, -2.85, 11.34], [0.74, -1.43, 11.34], [-4.04, -4.13, 11.34], [-3.99, -7.06, 11.34], [-1.69, -5.64, 11.34], [0.0, -2.81, 12.46], [-2.43, -7.01, 12.46], [-0.82, -1.48, 13.58], [1.56, -2.76, 13.58], [-0.74, -4.18, 13.58], [-3.25, -5.69, 13.58], [-3.3, -2.76, 13.58], [-5.59, -4.18, 13.58], [0.0, -5.61, 14.71], [-4.86, -5.61, 14.71], [-6.47, -5.53, 15.85], [0.87, -4.26, 15.85], [-4.12, -7.04, 15.85], [-1.61, -5.53, 15.85], [-3.99, -4.26, 15.85], [-1.69, -2.84, 15.85], [-4.86, -8.42, 16.97], [-2.43, -4.21, 16.97], [1.63, -2.86, 18.07], [-5.72, -4.18, 18.08], [-0.76, -1.37, 18.08], [-3.26, -2.91, 18.13], [-0.89, -4.19, 18.13], [-3.15, -5.56, 18.14], [0.03, -2.81, 19.16], [-2.4, -7.03, 19.2], [-3.96, -6.91, 20.44], [-6.36, -5.66, 20.32], [-4.0, -4.15, 20.48], [-1.54, -2.75, 20.46], [-1.62, -5.46, 20.65], [0.76, -4.22, 20.42], [-4.88, -5.62, 21.5], [0.1, -5.57, 21.61], [-5.72, -4.35, 22.63], [-3.37, -5.38, 22.74], [-5.54, -6.89, 22.86], [-0.85, -4.01, 22.95], [-0.71, -1.33, 23.78], [-3.0, -2.46, 22.79], [-2.4, -4.0, 21.72], [-4.82, -2.77, 7.74], [0.88, -6.87, 6.81], [-3.87, -1.43, 6.78], [-1.58, -0.01, 6.86], [-6.54, -2.77, 6.82], [0.79, -1.5, 6.83], [-6.69, -0.12, 6.75], [-2.3, -1.35, 7.89], [-7.42, -1.48, 7.88], [-3.24, -0.09, 9.07], [1.63, -5.57, 9.08], [-0.81, -7.05, 8.95], [-3.26, -8.4, 8.96], [-5.7, -1.44, 8.95], [-8.09, -2.79, 9.1], [0.04, -8.41, 10.21], [2.4, -4.22, 10.25], [3.25, -8.34, 11.34], [0.87, -7.06, 11.34], [3.17, -5.64, 11.34], [-1.61, -8.34, 11.34], [-6.42, -2.85, 11.34], [-4.12, -1.43, 11.34], [2.43, -7.01, 12.46], [-4.86, -2.81, 12.46], [1.61, -5.69, 13.58], [3.99, -6.96, 13.58], [1.69, -8.39, 13.58], [-5.68, -1.48, 13.58], [-0.87, -6.96, 13.58], [-3.17, -8.39, 13.58], [-2.43, -1.4, 14.71], [-7.29, -1.4, 14.71], [-8.9, -1.32, 15.85], [-1.56, -0.05, 15.85], [-6.55, -2.84, 15.85], [-4.04, -1.32, 15.85], [-6.42, -0.05, 15.85], [0.74, -7.04, 15.85], [-7.29, -4.21, 16.97], [0.0, -8.42, 16.97], [4.06, -7.06, 18.05], [-3.32, -8.38, 18.12], [1.69, -5.56, 18.12], [-0.79, -7.06, 18.09], [-3.3, -0.0, 18.09], [-5.66, -1.34, 18.08], [2.46, -7.04, 19.16], [-4.95, -2.76, 19.2], [-6.57, -2.89, 20.36], [0.74, -1.53, 20.45], [-1.57, -8.12, 20.54], [0.95, -7.21, 20.44], [-4.29, -1.51, 20.5], [3.43, -8.3, 20.33], [-7.41, -1.63, 21.57], [-2.13, -1.16, 21.55], [-8.12, -0.2, 22.77], [-5.78, -1.48, 22.78], [-7.76, -3.38, 23.74], [1.69, -8.35, 22.78], [1.8, -5.72, 22.45], [-0.55, -6.98, 22.89], [-4.88, -0.07, 21.6], [-0.01, -3.3, 44.45], [0.68, -5.3, 43.82], [-1.4, -4.9, 41.79], [-0.02, -3.3, 39.77], [0.68, -5.3, 39.14], [-0.01, -3.3, 37.46], [0.68, -5.3, 36.87], [-1.4, -4.9, 34.88], [-0.01, -3.3, 32.89], [0.68, -5.3, 32.3], [-0.01, -3.3, 30.61], [0.69, -5.3, 29.95], [-1.35, -4.94, 27.93], [0.02, -3.18, 24.92], [0.69, -5.3, 25.16], [2.76, -5.7, 44.45], [3.46, -7.7, 43.82], [1.38, -7.3, 41.79], [2.76, -5.7, 39.77], [3.46, -7.71, 39.14], [2.76, -5.7, 37.46], [3.46, -7.71, 36.87], [1.38, -7.31, 34.88], [2.76, -5.7, 32.89], [3.46, -7.71, 32.3], [2.76, -5.7, 30.61], [3.46, -7.71, 29.94], [1.37, -7.32, 27.9], [2.77, -5.51, 24.38], [3.34, -7.51, 25.16], [-6.26, -2.09, 44.45], [-5.57, -4.1, 43.82], [2.07, -3.7, 41.79], [-6.26, -2.1, 39.77], [-5.57, -4.1, 39.14], [-6.26, -2.09, 37.46], [-5.57, -4.1, 36.87], [2.07, -3.7, 34.88], [-6.26, -2.09, 32.89], [-5.57, -4.1, 32.3], [-6.26, -2.09, 30.61], [-5.57, -4.1, 29.95], [2.07, -3.66, 27.89], [-6.31, -2.08, 24.93], [-5.5, -4.08, 25.27], [-4.18, -8.1, 44.45], [-8.34, -1.69, 43.82], [-0.71, -1.29, 41.79], [-4.18, -8.11, 39.77], [-8.34, -1.69, 39.14], [-4.18, -8.11, 37.46], [-8.34, -1.69, 36.87], [-0.71, -1.29, 34.88], [-4.18, -8.11, 32.89], [-8.34, -1.69, 32.3], [-4.18, -8.11, 30.61], [-8.34, -1.69, 29.95], [-0.72, -1.32, 27.89], [-4.26, -8.01, 24.59], [-8.3, -1.44, 25.39], [-3.48, -4.5, 44.45], [-2.79, -6.5, 43.82], [-4.87, -6.1, 41.79], [-3.49, -4.5, 39.77], [-2.79, -6.5, 39.14], [-3.48, -4.5, 37.46], [-2.79, -6.5, 36.87], [-4.87, -6.1, 34.88], [-3.48, -4.5, 32.89], [-2.79, -6.5, 32.3], [-3.48, -4.5, 30.61], [-2.8, -6.51, 29.96], [-4.92, -6.14, 27.95], [-3.5, -4.53, 25.91], [-2.78, -6.48, 25.23], [-2.79, -0.89, 44.45], [-2.1, -2.9, 43.82], [-4.18, -2.49, 41.79], [-2.79, -0.89, 39.77], [-2.1, -2.9, 39.14], [-2.79, -0.89, 37.46], [-2.1, -2.9, 36.87], [-4.18, -2.5, 34.88], [-2.79, -0.89, 32.89], [-2.1, -2.9, 32.3], [-2.79, -0.89, 30.61], [-2.1, -2.89, 29.95], [-4.2, -2.44, 27.94], [-2.7, -0.91, 24.84], [-2.14, -2.98, 25.38], [-0.71, -6.9, 44.45], [-4.87, -0.49, 43.82], [-6.95, -0.09, 41.79], [-0.71, -6.9, 39.77], [-4.87, -0.49, 39.14], [-0.71, -6.9, 37.46], [-4.87, -0.49, 36.87], [-6.95, -0.09, 34.88], [-0.71, -6.9, 32.89], [-4.87, -0.49, 32.3], [-0.71, -6.9, 30.61], [-4.88, -0.49, 29.97], [-6.93, -0.06, 27.92], [-0.66, -6.88, 25.55], [-4.82, -0.48, 25.16]], "relaxed_positions_A": [[-2.39, -6.98, 7.74], [-1.55, -2.66, 6.81], [-1.44, -5.64, 6.78], [0.85, -4.22, 6.86], [-4.11, -6.98, 6.82], [3.22, -5.7, 6.83], [-4.26, -4.33, 6.75], [0.13, -5.56, 7.89], [-4.99, -5.69, 7.88], [-0.82, -4.3, 9.07], [-0.8, -1.36, 9.08], [-3.24, -2.84, 8.95], [-5.69, -4.19, 8.96], [-3.27, -5.65, 8.95], [-5.66, -7.0, 9.1], [-2.39, -4.2, 10.21], [-0.03, -0.01, 10.25], [0.82, -4.13, 11.34], [-1.56, -2.85, 11.34], [0.74, -1.43, 11.34], [-4.04, -4.13, 11.34], [-3.99, -7.06, 11.34], [-1.69, -5.64, 11.34], [0.0, -2.81, 12.46], [-2.43, -7.01, 12.46], [-0.82, -1.48, 13.58], [1.56, -2.76, 13.58], [-0.74, -4.18, 13.58], [-3.25, -5.69, 13.58], [-3.3, -2.76, 13.58], [-5.59, -4.18, 13.58], [0.0, -5.61, 14.71], [-4.86, -5.61, 14.71], [-6.47, -5.53, 15.85], [0.87, -4.26, 15.85], [-4.12, -7.04, 15.85], [-1.61, -5.53, 15.85], [-3.99, -4.26, 15.85], [-1.69, -2.84, 15.85], [-4.86, -8.42, 16.97], [-2.43, -4.21, 16.97], [1.61, -2.87, 18.05], [-5.73, -4.19, 18.06], [-0.74, -1.37, 18.09], [-3.27, -2.92, 18.12], [-0.89, -4.15, 18.11], [-3.17, -5.56, 18.1], [0.04, -2.79, 19.23], [-2.43, -6.98, 19.24], [-3.95, -6.9, 20.51], [-6.41, -5.68, 20.36], [-4.05, -4.13, 20.53], [-1.51, -2.76, 20.55], [-1.68, -5.41, 20.54], [0.8, -4.18, 20.38], [-4.94, -5.65, 21.59], [0.05, -5.56, 21.49], [-5.87, -4.42, 22.75], [-3.4, -5.38, 22.8], [-5.55, -6.96, 23.08], [-1.08, -4.15, 23.22], [-0.83, -1.46, 23.95], [-3.03, -2.44, 22.84], [-2.44, -4.02, 21.76], [-4.82, -2.77, 7.74], [0.88, -6.87, 6.81], [-3.87, -1.43, 6.78], [-1.58, -0.01, 6.86], [-6.54, -2.77, 6.82], [0.79, -1.5, 6.83], [-6.69, -0.12, 6.75], [-2.3, -1.35, 7.89], [-7.42, -1.48, 7.88], [-3.24, -0.09, 9.07], [1.63, -5.57, 9.08], [-0.81, -7.05, 8.95], [-3.26, -8.4, 8.96], [-5.7, -1.44, 8.95], [-8.09, -2.79, 9.1], [0.04, -8.41, 10.21], [2.4, -4.22, 10.25], [3.25, -8.34, 11.34], [0.87, -7.06, 11.34], [3.17, -5.64, 11.34], [-1.61, -8.34, 11.34], [-6.42, -2.85, 11.34], [-4.12, -1.43, 11.34], [2.43, -7.01, 12.46], [-4.86, -2.81, 12.46], [1.61, -5.69, 13.58], [3.99, -6.96, 13.58], [1.69, -8.39, 13.58], [-5.68, -1.48, 13.58], [-0.87, -6.96, 13.58], [-3.17, -8.39, 13.58], [-2.43, -1.4, 14.71], [-7.29, -1.4, 14.71], [-8.9, -1.32, 15.85], [-1.56, -0.05, 15.85], [-6.55, -2.84, 15.85], [-4.04, -1.32, 15.85], [-6.42, -0.05, 15.85], [0.74, -7.04, 15.85], [-7.29, -4.21, 16.97], [0.0, -8.42, 16.97], [4.07, -7.06, 18.05], [-3.32, -8.36, 18.11], [1.71, -5.58, 18.09], [-0.81, -7.07, 18.07], [-3.27, 0.01, 18.03], [-5.63, -1.36, 18.06], [2.49, -7.06, 19.2], [-4.98, -2.82, 19.23], [-6.63, -2.84, 20.33], [0.71, -1.49, 20.52], [-1.57, -8.15, 20.44], [1.02, -7.35, 20.38], [-4.25, -1.58, 20.44], [3.49, -8.3, 20.38], [-7.44, -1.64, 21.62], [-2.12, -1.14, 21.6], [-8.02, -0.31, 23.09], [-5.76, -1.58, 22.74], [-7.98, -3.56, 23.87], [1.56, -8.36, 22.84], [1.7, -5.8, 22.5], [-0.71, -7.06, 22.68], [-4.88, -0.14, 21.44], [0.06, -3.42, 44.75], [0.75, -5.42, 44.12], [-1.33, -5.02, 42.09], [0.06, -3.42, 40.06], [0.75, -5.42, 39.44], [0.06, -3.42, 37.75], [0.76, -5.42, 37.17], [-1.33, -5.02, 35.17], [0.06, -3.42, 33.18], [0.75, -5.42, 32.6], [0.06, -3.42, 30.91], [0.76, -5.45, 30.32], [-1.1, -4.63, 28.16], [-0.17, -3.32, 25.01], [0.5, -5.47, 25.21], [2.84, -5.82, 44.75], [3.53, -7.83, 44.12], [1.45, -7.43, 42.09], [2.84, -5.82, 40.06], [3.53, -7.83, 39.44], [2.84, -5.82, 37.75], [3.53, -7.83, 37.17], [1.45, -7.43, 35.17], [2.84, -5.82, 33.18], [3.53, -7.83, 32.6], [2.84, -5.82, 30.91], [3.56, -7.85, 30.27], [1.29, -7.38, 28.18], [2.63, -5.65, 24.4], [3.13, -7.68, 25.25], [-6.19, -2.22, 44.75], [-5.49, -4.22, 44.12], [2.14, -3.82, 42.09], [-6.19, -2.22, 40.06], [-5.49, -4.22, 39.44], [-6.19, -2.22, 37.75], [-5.49, -4.22, 37.17], [2.14, -3.82, 35.17], [-6.19, -2.22, 33.18], [-5.49, -4.22, 32.6], [-6.19, -2.22, 30.91], [-5.49, -4.28, 30.3], [2.61, -3.23, 28.12], [-6.5, -2.2, 24.76], [-5.67, -4.17, 25.33], [-4.1, -8.23, 44.75], [-8.27, -1.82, 44.12], [-0.63, -1.41, 42.09], [-4.11, -8.23, 40.06], [-8.27, -1.82, 39.44], [-4.1, -8.23, 37.75], [-8.27, -1.82, 37.17], [-0.63, -1.42, 35.17], [-4.1, -8.23, 33.18], [-8.27, -1.82, 32.6], [-4.1, -8.23, 30.91], [-8.32, -1.85, 30.32], [-0.71, -1.72, 28.29], [-4.45, -8.17, 24.75], [-8.43, -1.6, 25.51], [-3.41, -4.62, 44.75], [-2.72, -6.62, 44.12], [-4.8, -6.22, 42.09], [-3.41, -4.62, 40.06], [-2.72, -6.62, 39.44], [-3.41, -4.62, 37.75], [-2.71, -6.63, 37.17], [-4.8, -6.23, 35.17], [-3.41, -4.62, 33.18], [-2.72, -6.62, 32.6], [-3.41, -4.62, 30.91], [-2.75, -6.58, 30.31], [-4.75, -6.34, 28.34], [-3.72, -4.62, 26.01], [-3.01, -6.55, 25.33], [-2.72, -1.01, 44.75], [-2.02, -3.02, 44.12], [-4.1, -2.62, 42.09], [-2.72, -1.01, 40.06], [-2.02, -3.02, 39.44], [-2.72, -1.01, 37.75], [-2.02, -3.02, 37.17], [-4.1, -2.62, 35.17], [-2.72, -1.01, 33.18], [-2.02, -3.02, 32.6], [-2.72, -1.01, 30.91], [-2.03, -3.01, 30.36], [-4.75, -2.54, 28.12], [-2.91, -1.02, 24.76], [-2.39, -3.04, 25.55], [-0.63, -7.02, 44.75], [-4.8, -0.61, 44.12], [-6.88, -0.21, 42.09], [-0.64, -7.03, 40.06], [-4.8, -0.61, 39.44], [-0.63, -7.03, 37.75], [-4.8, -0.61, 37.17], [-6.88, -0.21, 35.17], [-0.63, -7.03, 33.18], [-4.8, -0.61, 32.6], [-0.63, -7.03, 30.91], [-4.78, -0.62, 30.34], [-5.95, 1.13, 27.88], [-0.93, -6.96, 24.82], [-5.05, -0.56, 25.12]], "largest_force_eV_per_A": 0.092}, "notes_on_the_results": {"warnings": ["Alone, the slab of MgPdF₆ has states deep in its gap, as a face that isn't fully reconstructed does. Its bare levels, the dipole and the work may therefore be far from a real surface's, and so may the line-up where the crystals hardly bond.", "In the slab of Er₂O₂Se, the elements' potentials have shifted from the bulk's by amounts that differ by 0.26 eV, and their mean places its edges.", "The joined cell has next to no gap in r²SCAN, so the offsets depend on how the states there are filled.", "The joined cell has rearranged, moving an atom of Mg in MgPdF₆ by 2.3 Å and an atom of Er in Er₂O₂Se by 2.0 Å, and another search could end elsewhere.", "The crystals have begun to react or mix, and the values include that. These atoms have lost at least half of their shortest bonds to their own crystal, and are bonded to the other: 3 F of MgPdF₆ (from Pd to Er).", "Alone, the slab of MgPdF₆ has rearranged, moving an atom of Mg by 2.0 Å, much as in the joined cell. Its bare levels are that slab's, and the work is measured against it."]}, "run_times": ["structure search with the learned potential PET-MAD and D3 (233 atoms): 1,024 s on 16 vCPUs (AMD EPYC).", "r²SCAN+rVV10 potentials and edges of a bulk crystal in our DFT code, 2 runs (5 to 8 atoms): 4 to 14 s each on 16 vCPUs (AMD EPYC, Intel Xeon).", "HSE06 band edges of a bulk crystal in our DFT code (8 atoms): 21 s on 16 vCPUs (Intel Xeon).", "HSE06 band edges of a bulk crystal in our DFT code (5 atoms): 28 s on 16 vCPUs (AMD EPYC).", "r²SCAN+rVV10 relaxation of a slab in our DFT code, 3 runs (105 to 233 atoms): 107 to 3,152 s each on 16 vCPUs (AMD EPYC, Intel Xeon).", "r²SCAN+rVV10 single point of a slab in our DFT code (233 atoms): 690 s on 60 vCPUs (Intel Xeon).", "r²SCAN+rVV10 single point of a slab in our DFT code, 2 runs (105 to 128 atoms): 125 to 170 s each on 16 vCPUs (AMD EPYC, Intel Xeon)."]}